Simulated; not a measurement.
{"property": "energy of slip along a plane", "host": "TiSi2", "host_structure": "C40", "slip": "slip by [0 0 0 1] on (0 1 -1 0)", "series": ["The slip by [0 0 0 1] on (0 1 -1 0) in C40 crystals", "Slip in C40 TiSi2"], "definition": "It's the generalised stacking-fault energy: the excess over the perfect crystal, for each unit of area, as the crystal above a plane slips on that below. Its highest value is the unstable fault energy, and isn't a dislocation's Peierls barrier. On the straight path the atoms and the cell relax only along the normal. Its second half mirrors its first. On the free path they also relax sideways, at right angles to the vector. No atom relaxes along the vector, and the plane keeps its smallest cell, so a lower route may exist. This slip was chosen for its wide gap and short vector, and needn't be one that the crystal uses. Where the plane has unlike gaps between its layers of atoms, the curve is for one of them, which the structure shows.", "method": "r²SCAN, with plane waves and PAW, in a leaning periodic cell of 45 atoms with no vacuum, and one slip plane in its 20 Å. The learned potential PET-MAD mapped 187 shifts, up to 2.3 Å to either side of the straight path, in each of 2 gaps between atomic planes, and chose the gap. Its lowest route gave the free path's starts. The plane waves faded out smoothly about a cutoff of 360 eV, with Gaussian smearing of 0.2 eV, and energies are taken to zero width. It was relaxed on 7×5×2 k-points, and its energy is on 12×9×2. The DFT code's search for lower electronic states ran on each final structure, on the coarser mesh, and included magnetic ones. PBEsol, RPBE and LDA repeated the highest points as single points on r²SCAN's structures, at 330, 330 and 330 eV. The structures were scaled by 0.996 for PBEsol, 1.011 for RPBE and 0.989 for LDA, which brings the pure host to that functional's own volume. There is no spin–orbit coupling, and no vibration or temperature. Neighbours are listed out to 3.11 Å, or to 1.22 times the nearest one's distance if that is more.", "known_errors": "The energy of slip hasn't been checked against measurements. Cells half as long again moved six curves' tops by 0.3% on average. A search on a wider grid, with about four times the points, found no lower unbroken path for any of 20 curves drawn at random.", "geometry_r2SCAN": {"vector_in_the_printed_cells_ang": [0.0, 6.559, 0.0], "its_length_ang": 6.559, "gap_between_the_atomic_planes_ang": 0.659}, "straight_path": {"highest_energy_mJ_per_m2": {"r2SCAN": 2570, "PBEsol": 2768, "RPBE": 2385, "LDA": 2795}, "agreement": "The methods agree on the sign. They span 410, or 16% of their mean size.", "its_share_of_the_vector": 0.28, "steepest_slope_r2SCAN_GPa": 28.39, "curve_r2SCAN": {"share_of_the_vector": [0.062, 0.125, 0.188, 0.25, 0.28, 0.312, 0.375, 0.438, 0.5], "energy_mJ_per_m2": [566, 1674, 2344, 2555, 2570, 2554, 2459, 2274, 2169], "restoring_stress_GPa": [25.4, 23.52, 9.36, 1.69, -0.14, -1.39, -4.0, -4.3, 0.0], "expansion_along_the_normal_ang": [0.02, 0.22, 0.59, 0.78, 0.82, 0.83, 0.98, 0.91, 0.88], "shortest_distance_across_the_plane_ang": ["Ti–Si 2.31", "Ti–Si 2.26", "Ti–Si 2.34", "Si–Si 2.37", "Si–Si 2.38", "Si–Si 2.38", "Ti–Si 2.39", "Ti–Si 2.37", "Ti–Si 2.44"]}, "at_the_highest_point_r2SCAN": {"on_the_coarser_mesh_mJ_per_m2": 2580, "nearest_inequivalent_atoms": [{"element": "Si", "height_ang": -1.61, "neighbours_ang": "1 Si at 2.377, 1 Ti at 2.517, 1 Si at 2.552, 1 Ti at 2.568, 1 Ti at 2.637, 1 Si at 2.680, 1 Ti at 2.700", "bader_charge_e": -0.7}, {"element": "Si", "height_ang": -1.46, "neighbours_ang": "1 Ti at 2.539, 1 Si at 2.593, 1 Ti at 2.599, 1 Si at 2.636, 1 Ti at 2.704, 1 Ti at 2.766, 1 Si at 2.806", "bader_charge_e": -0.63}, {"element": "Ti", "height_ang": -1.02, "neighbours_ang": "1 Si at 2.403, 1 Si at 2.539, 1 Si at 2.568, 2 Si at 2.661, 1 Si at 2.673, 1 Ti at 3.087, 1 Ti at 3.094", "bader_charge_e": 1.22}, {"element": "Si", "height_ang": 0.74, "neighbours_ang": "1 Si at 2.377, 1 Si at 2.470, 1 Ti at 2.535, 1 Ti at 2.644, 1 Si at 2.656, 1 Ti at 2.708", "bader_charge_e": -0.5}, {"element": "Si", "height_ang": 0.89, "neighbours_ang": "2 Si at 2.470, 1 Si at 2.636, 2 Ti at 2.728, 2 Si at 2.958, 1 Ti at 3.049", "bader_charge_e": -0.38}, {"element": "Si", "height_ang": 1.02, "neighbours_ang": "2 Ti at 2.402, 1 Si at 2.423, 1 Si at 2.470, 1 Ti at 2.524, 1 Ti at 2.590, 1 Si at 2.999", "bader_charge_e": -0.81}], "cell_ang": [[4.706, 0.0, 0.0], [0.0, 6.559, 0.0], [-2.353, 1.837, 21.195]], "atoms_ang": ["Si 3.566 1.093 0.656", "Si 1.141 5.466 0.655", "Si 0.000 3.279 1.305", "Ti 1.177 1.093 2.037", "Ti 3.530 5.466 2.043", "Si 2.353 3.279 2.743", "Si 3.494 1.093 3.421", "Si 1.213 5.466 3.423", "Ti 0.000 3.279 4.050", "Si 1.213 1.093 4.726", "Si 3.494 5.466 4.746", "Si 2.353 3.279 5.319", "Ti 3.530 1.093 6.147", "Ti 1.177 5.466 6.158", "Si 0.000 3.279 6.749", "Si 1.141 1.093 7.405", "Si 3.566 5.466 7.551", "Ti 2.353 3.279 7.992", "Si 3.566 2.930 10.037", "Si 1.141 7.302 9.756", "Si 0.000 5.116 9.901", "Ti 1.177 2.930 11.037", "Ti -1.177 7.302 11.029", "Si 2.353 5.116 11.693", "Si -1.213 2.930 12.459", "Si 1.213 7.302 12.410", "Ti 0.000 5.116 12.951", "Si 1.213 2.930 13.704", "Si -1.213 7.302 13.706", "Si 2.353 5.116 14.334", "Ti -1.177 2.930 15.096", "Ti 1.177 7.302 15.090", "Si 0.000 5.116 15.784", "Si 1.141 2.930 16.468", "Si -1.141 7.302 16.467", "Ti 2.353 5.116 17.102", "Si -1.141 2.930 17.778", "Si 1.141 7.302 17.776", "Si 0.000 5.116 18.433", "Ti 1.177 2.930 19.156", "Ti -1.177 7.302 19.156", "Si 2.353 5.116 19.869", "Si -1.213 2.930 20.532", "Si 1.213 7.302 20.533", "Ti 0.000 5.116 21.188"]}}, "free_path": "It leapt 1.8 Å sideways between two points, past a ridge that wasn't calculated, so it gives no barrier.", "perfect_crystal_r2SCAN": {"space_group": "P6_222 (180)", "unstrained_cell_to_which_the_indices_refer": {"a_ang": 4.706, "b_ang": 4.706, "c_ang": 6.559, "alpha": 90.0, "beta": 90.0, "gamma": 120.0}, "bulk_modulus_at_fixed_shape_and_sites_GPa": 152, "atoms": [{"element": "Si", "neighbours_ang": "2 Si at 2.552, 2 Ti at 2.585, 1 Si at 2.634, 2 Ti at 2.697, 1 Ti at 2.759, 2 Si at 2.760", "bader_charge_e": -0.63}, {"element": "Ti", "neighbours_ang": "4 Si at 2.585, 4 Si at 2.697, 2 Si at 2.759", "bader_charge_e": 1.26}]}, "run_times": ["r²SCAN relaxation of the perfect crystal, in the DFT code (9 atoms): 48 s on 8 vCPUs (AMD EPYC).", "a search of paths of slip on the learned potential PET-MAD (27 atoms): 103 s on 16 vCPUs (Intel Xeon).", "r²SCAN single points of the perfect crystal, in the DFT code (45 atoms): 242 s on 8 vCPUs (AMD EPYC).", "r²SCAN relaxations and single points along a slip, in the DFT code, 25 runs (45 atoms): 183 to 875 s each on 16 vCPUs (AMD EPYC).", "PBEsol search for the perfect crystal's volume, in the DFT code (9 atoms): 11 s on 8 vCPUs (AMD EPYC).", "PBEsol single points on r²SCAN's structures, in the DFT code (45 atoms): 222 s on 16 vCPUs (AMD EPYC).", "RPBE search for the perfect crystal's volume, in the DFT code (9 atoms): 18 s on 8 vCPUs (AMD EPYC).", "RPBE single points on r²SCAN's structures, in the DFT code (45 atoms): 261 s on 16 vCPUs (AMD EPYC).", "LDA search for the perfect crystal's volume, in the DFT code (9 atoms): 11 s on 8 vCPUs (AMD EPYC).", "LDA single points on r²SCAN's structures, in the DFT code (45 atoms): 216 s on 16 vCPUs (AMD EPYC)."]}